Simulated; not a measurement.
{"material": "C2/m In₂Ge₂O₇(111) on P4₂/mmc PtS(110)", "family": "junctions of semiconductors and insulators", "design": {"substrate": "PtS", "film": "In2Ge2O7", "fit": 1}, "method": "One abrupt interface between two stoichiometric slabs in vacuum, at 0 K, with the film strained to the substrate. Indices are on the axes of each space group's standard setting. Each crystal was relaxed beforehand in r²SCAN+rVV10 in VASP. The learned potential PET-MAD ranked its faces and endings, and with D3 chose the arrangement, and but for magnetic metals and some other magnets set the film's thinning and inner displacements and each slab's far face, which DFT holds as they are. r²SCAN+rVV10 in our DFT code (PAW, 480 eV, dipole correction) relaxed up to 6 Å on each side of the interface, and the same atoms of each slab alone, for up to three pairs of endings. The values are those of the pair with the highest work of separation less the cost of its two cuts, which is the potential's less what the bare slabs gain in DFT. Band edges are those of the unstrained bulk crystals in HSE06, plus any spin–orbit shift from r²SCAN in VASP, lined up by the atoms' potentials in each slab's middle, and followed to the interface along any field there.", "check_against_measurements": {"summary": "The valence offsets were compared with published measurements on 103 pairs, whatever face was measured, and the conduction offsets on 40, many of them derived from measured gaps. They were 0.91 and 0.93 eV off (root mean square). Half of the valence offsets were within 0.38 eV, but 19 missed by over 1 eV, and the worst by 3.9 eV. Sorted afterwards, those with a face that is said to be made neutral by a partly filled plane, or with a warning of a field, did no better than predicting no change, and those with a gap of over 6 eV were about 1.2 eV off. The work and the dipole are unchecked. About a fifth of the library was added after this comparison: most of its magnets, ordered alloys and semimetals, every crystal of over 24 atoms, and those with Pr, Nd or a noble gas.", "properties": {"valence offset": {"bar": "missed, with a mean error in a change of 0.92 eV, against a bar of 0.35 and 1.76 for predicting no change", "least_change_taken_as_resolved": "0.95 eV"}, "conduction offset": {"bar": "missed, with a mean error in a change of 0.70 eV, against a bar of 0.35 and 1.42 for predicting no change", "least_change_taken_as_resolved": "0.95 eV"}}}, "warnings": ["Nothing tests how far the two crystals would react in time, or whether this interface could be grown. Other faces, endings or oxygen contents can give very different values."], "caution": "Some of these results are doubtful; see the notes after them.", "substrate": {"formula": "PtS", "space_group": "P4_2/mmc", "lattice_lengths_A": [3.476, 3.476, 6.121], "face": "(110)", "cells_in_the_ending": 1, "outer_planes_before_relaxing": "Pt, S₂ at 1.2 Å, Pt₂ at 2.5 Å (the cut goes through a plane of Pt₂, and leaves it partly filled, with Pt)", "on_the_relaxed_bare_face": "each element's outermost atom lies at a depth of 0.0 Å for Pt and 0.0 Å for S", "hse06_gap_eV": 1.57, "r2scan_rvv10_gap_without_spin_orbit_coupling_eV": 0.8, "spin_orbit_coupling_included": true, "bare_ionisation_energy_eV": 6.25, "bare_electron_affinity_eV": 4.68}, "film": {"formula": "In2Ge2O7", "space_group": "C2/m", "lattice_lengths_A": [6.693, 8.808, 4.938], "face": "(111)", "cells_in_the_ending": 1, "outer_planes_before_relaxing": "O, InGeO at 0.6 Å, O at 0.8 Å, O at 1.2 Å", "on_the_relaxed_bare_face": "each element's outermost atom lies at a depth of 0.0 Å for O, 0.7 Å for In and 0.8 Å for Ge", "note": "The lattice lengths are the unstrained crystal's, and the bare levels the strained film's.", "hse06_gap_eV": 3.88, "r2scan_rvv10_gap_without_spin_orbit_coupling_eV": 2.72, "spin_orbit_coupling_included": true, "bare_ionisation_energy_eV": 8.48, "bare_electron_affinity_eV": 4.6}, "fit": "2 cells of In₂Ge₂O₇(111) on 3 of PtS(110), with [11-2] along [1-1-1], in 90.3 Å² and 240 atoms; the film is strained by +4.7% and −0.5% in the plane and −2.0% along its normal", "values": {"valence_offset_eV": -2.65, "conduction_offset_eV": -0.33, "work_of_separation_J_per_m2": 1.11, "shortest_distance_across_A": 2.06, "interface_dipole_eV": -0.42, "alignment": "staggered (type II), with the lower conduction edge in In₂Ge₂O₇ and the higher valence edge in PtS"}, "standard_errors": {}, "definitions": {"valence_offset_eV": "The film's valence edge less the substrate's.", "conduction_offset_eV": "The film's conduction edge less the substrate's.", "work_of_separation_J_per_m2": "The energy to part the interface into two relaxed slabs, with the film still strained.", "shortest_distance_across_A": "The shortest distance between an atom of the substrate and one of the film.", "interface_dipole_eV": "How far joining raises the film's levels against the substrate's, from where a common vacuum level puts them."}, "search": ["the learned potential PET-MAD, with D3's dispersion, relaxed 32 placings, and has a work of separation of 1.06 J/m² for this one", "PtS ends, before relaxing and in one cell of its face, in Pt, S₂ at 1.2 Å, Pt₂ at 2.5 Å (the cut goes through a plane of Pt₂, and leaves it partly filled, with Pt)", "In₂Ge₂O₇ ends, before relaxing and in one cell of its face, in O, InGeO at 0.6 Å, O at 0.8 Å, O at 1.2 Å"], "other_endings": [], "bonding": "shortest distance across 2.06 Å (O–Pt, the film's atom first); contacts within 1.17 times their covalent radii and 0.7 Å of both atoms' shortest: O–Pt 5.5 per nm² at 2.06–2.22 Å, Ge–Pt 2.2 per nm² at 2.36–2.76 Å, In–S 1.1 per nm² at 2.63 Å, In–Pt 1.1 per nm² at 2.85 Å", "structure": {"cell_A": [[4.916, 6.121, 0.0], [-9.833, 6.121, 0.0], [0.0, 0.0, 53.76]], "symbols": "Pt S S Pt Pt S S Pt Pt S S Pt Pt S S Pt Pt S S Pt Pt S S Pt Pt S S Pt Pt S S Pt Pt S S Pt Pt S S Pt Pt S S Pt Pt S S Pt Pt S S Pt Pt S S Pt Pt S S Pt Pt S S Pt Pt S S Pt Pt S S Pt Pt S S Pt Pt S S Pt Pt S S Pt Pt S S Pt Pt S S Pt Pt S S Pt Pt S S Pt Pt S S Pt Pt S S Pt O O In Ge O O O Ge In O O O O In Ge O O O Ge In O O O O In Ge O O O Ge In O O O O In Ge O O O Ge In O O O O In Ge O O O Ge In O O O O In Ge O O O Ge In O O O O In Ge O O O Ge In O O O O In Ge O O O Ge In O O O O In Ge O O O Ge In O O O O In Ge O O O Ge In O O O O In Ge O O O Ge In O O O O In Ge O O O Ge In O O", "substrate_atoms": 108, "positions_from_the_learned_potential_A": [[-1.62, 5.68, 6.96], [-5.12, 7.41, 7.03], [-4.73, 10.5, 7.04], [-3.78, 6.05, 8.4], [-1.17, 9.07, 8.29], [-2.5, 7.63, 9.57], [-2.41, 10.66, 9.59], [-1.21, 6.11, 10.77], [-3.67, 9.17, 10.81], [-4.92, 7.65, 12.02], [-4.92, 10.71, 12.02], [-3.69, 6.12, 13.25], [-1.23, 9.18, 13.25], [-2.46, 7.65, 14.48], [-7.37, 4.59, 14.48], [-1.23, 6.12, 15.7], [-3.69, 9.18, 15.7], [-4.92, 7.65, 16.93], [-4.92, 10.71, 16.93], [-3.69, 6.12, 18.16], [-1.23, 9.18, 18.16], [-2.46, 7.65, 19.39], [-7.37, 4.59, 19.39], [-1.23, 6.12, 20.62], [-3.69, 9.18, 20.62], [-4.92, 7.65, 21.85], [-4.92, 10.71, 21.85], [-3.7, 6.11, 23.08], [-1.22, 9.17, 23.08], [-2.44, 7.62, 24.29], [-2.48, 10.68, 24.28], [-1.29, 6.02, 25.55], [-3.78, 9.12, 25.44], [-4.98, 7.62, 26.72], [-5.09, 10.55, 26.64], [-1.58, 9.27, 27.68], [-6.53, 5.68, 6.96], [-0.2, 1.29, 7.03], [0.18, 4.38, 7.04], [-8.7, 6.05, 8.4], [-6.08, 9.07, 8.29], [-7.42, 7.63, 9.57], [2.51, 4.54, 9.59], [-6.13, 6.11, 10.77], [1.25, 3.05, 10.81], [0.0, 1.53, 12.02], [0.0, 4.59, 12.02], [-8.6, 6.12, 13.25], [-6.15, 9.18, 13.25], [-7.37, 7.65, 14.48], [2.46, 4.59, 14.48], [-6.15, 6.12, 15.7], [1.23, 3.06, 15.7], [0.0, 1.53, 16.93], [0.0, 4.59, 16.93], [-8.6, 6.12, 18.16], [-6.15, 9.18, 18.16], [-7.37, 7.65, 19.39], [2.46, 4.59, 19.39], [-6.15, 6.12, 20.62], [1.23, 3.06, 20.62], [0.0, 1.53, 21.85], [0.0, 4.59, 21.85], [-8.59, 6.11, 23.06], [-6.13, 9.19, 23.08], [-7.31, 7.62, 24.27], [2.43, 4.6, 24.3], [-6.09, 6.06, 25.49], [1.24, 2.99, 25.5], [0.36, 1.27, 26.73], [-0.28, 4.31, 26.66], [-6.48, 9.09, 27.61], [3.3, 5.68, 6.96], [-0.2, 7.41, 7.03], [-4.73, 4.38, 7.04], [1.14, 6.05, 8.4], [-1.17, 2.95, 8.29], [2.42, 7.63, 9.57], [-2.41, 4.54, 9.59], [3.71, 6.11, 10.77], [-3.67, 3.05, 10.81], [0.0, 7.65, 12.02], [-4.92, 4.59, 12.02], [1.23, 6.12, 13.25], [-1.23, 3.06, 13.25], [-2.46, 1.53, 14.48], [-2.46, 4.59, 14.48], [3.69, 6.12, 15.7], [-3.69, 3.06, 15.7], [0.0, 7.65, 16.93], [-4.92, 4.59, 16.93], [1.23, 6.12, 18.16], [-1.23, 3.06, 18.16], [-2.46, 1.53, 19.39], [-2.46, 4.59, 19.39], [3.69, 6.12, 20.62], [-3.69, 3.06, 20.62], [0.0, 7.65, 21.85], [-4.92, 4.59, 21.85], [1.24, 6.12, 23.06], [-1.25, 3.06, 23.08], [2.47, 7.64, 24.3], [-2.53, 4.54, 24.32], [3.78, 6.1, 25.48], [-3.73, 2.99, 25.62], [-0.21, 7.62, 26.85], [-4.95, 4.54, 26.82], [-1.52, 2.49, 27.31], [0.63, 3.81, 46.8], [2.24, 6.97, 46.46], [2.46, 4.92, 46.11], [0.88, 2.19, 45.99], [-7.35, 8.78, 45.5], [-3.88, 3.54, 46.4], [-0.52, 7.35, 45.87], [1.09, 8.0, 45.64], [-0.73, 4.66, 45.18], [-0.47, 2.5, 44.91], [1.14, 5.29, 44.49], [1.49, 8.14, 43.89], [-1.5, 4.24, 43.18], [-1.33, 2.01, 43.09], [1.79, 5.25, 42.88], [3.4, 5.96, 42.88], [1.99, 3.6, 42.51], [0.55, 1.3, 42.17], [-2.71, 4.97, 42.14], [0.34, 8.32, 41.97], [0.67, 6.07, 41.83], [-2.45, 2.53, 41.37], [-2.08, 5.13, 40.51], [-0.29, 7.72, 40.05], [0.05, 5.46, 39.92], [-1.77, 2.61, 39.76], [-0.14, 3.27, 39.69], [3.32, 7.07, 39.32], [1.89, 4.74, 38.97], [3.52, 5.4, 38.9], [1.71, 2.55, 38.75], [-2.88, 3.36, 38.61], [-1.09, 5.94, 38.16], [4.2, 5.48, 37.29], [1.08, 1.95, 36.83], [-3.5, 2.75, 36.7], [-0.4, 6.02, 36.54], [1.23, 6.68, 36.47], [-0.23, 4.36, 36.1], [-1.66, 2.02, 35.75], [-0.03, 2.69, 35.69], [3.07, 5.96, 35.53], [-1.51, 6.77, 35.39], [-9.55, 6.28, 34.94], [0.65, 2.77, 34.07], [2.36, 5.31, 33.6], [-2.19, 6.19, 33.46], [-3.97, 3.33, 33.33], [-2.37, 4.02, 33.26], [1.22, 7.82, 32.78], [-0.35, 5.44, 32.6], [1.25, 6.12, 32.5], [-0.55, 3.24, 32.4], [-0.44, 1.01, 32.33], [1.54, 3.25, 31.64], [1.82, 6.0, 30.83], [-1.15, 2.81, 30.45], [3.86, 6.63, 30.35], [2.32, 3.56, 30.13], [-0.83, 7.45, 30.32], [-2.12, 5.35, 29.21], [-3.81, 2.98, 29.65], [-2.2, 3.6, 29.27], [0.88, 6.92, 29.11], [1.87, 4.2, 28.59], [2.85, 6.95, 28.48], [-4.28, 6.87, 46.8], [-2.67, 10.03, 46.46], [-2.46, 7.98, 46.11], [-4.04, 5.25, 45.99], [-2.43, 5.72, 45.5], [-8.8, 6.61, 46.4], [-5.44, 10.41, 45.87], [-3.83, 11.06, 45.64], [-5.65, 7.72, 45.18], [-5.39, 5.56, 44.91], [-3.78, 8.35, 44.49], [-3.43, 11.2, 43.89], [-6.41, 7.3, 43.18], [-6.25, 5.07, 43.09], [-3.12, 8.31, 42.88], [-1.51, 9.02, 42.88], [-2.93, 6.66, 42.51], [-4.37, 4.36, 42.17], [-7.63, 8.03, 42.14], [-4.58, 11.38, 41.97], [-4.24, 9.13, 41.83], [-7.37, 5.59, 41.37], [-7.0, 8.19, 40.51], [-5.2, 10.78, 40.05], [-4.87, 8.52, 39.92], [-6.69, 5.67, 39.76], [-5.06, 6.33, 39.69], [-1.59, 10.13, 39.32], [-3.03, 7.8, 38.97], [-1.4, 8.46, 38.9], [-3.21, 5.61, 38.75], [-7.79, 6.42, 38.61], [-6.0, 9.0, 38.16], [-0.71, 8.54, 37.29], [-3.84, 5.01, 36.83], [-8.42, 5.81, 36.7], [-5.32, 9.08, 36.54], [-3.69, 9.74, 36.47], [-5.14, 7.42, 36.1], [-6.58, 5.08, 35.75], [-4.95, 5.75, 35.69], [-1.84, 9.02, 35.53], [-6.43, 9.83, 35.39], [-4.64, 3.22, 34.94], [-4.26, 5.83, 34.07], [-2.5, 8.39, 33.6], [-7.08, 9.2, 33.47], [-8.99, 6.37, 33.28], [-7.34, 6.99, 33.11], [-4.0, 10.77, 33.07], [-5.23, 8.41, 32.58], [-3.64, 9.19, 32.54], [-5.42, 6.29, 32.34], [-5.16, 4.08, 32.28], [-3.3, 6.56, 31.53], [-2.92, 9.38, 30.95], [-6.0, 5.68, 30.38], [-0.81, 9.62, 30.36], [-2.48, 6.89, 30.0], [-5.93, 10.32, 30.51], [-7.24, 7.93, 29.26], [-8.97, 5.9, 30.11], [-7.4, 6.19, 29.46], [-4.29, 9.84, 29.32], [-3.09, 8.02, 28.76], [-7.57, 4.8, 28.33]], "relaxed_positions_A": [[-1.62, 5.68, 6.96], [-5.12, 7.41, 7.03], [-4.73, 10.5, 7.04], [-3.78, 6.05, 8.4], [-1.17, 9.07, 8.29], [-2.5, 7.63, 9.57], [-2.41, 10.66, 9.59], [-1.21, 6.11, 10.77], [-3.67, 9.17, 10.81], [-4.92, 7.65, 12.02], [-4.92, 10.71, 12.02], [-3.69, 6.12, 13.25], [-1.23, 9.18, 13.25], [-2.46, 7.65, 14.48], [-7.37, 4.59, 14.48], [-1.23, 6.12, 15.7], [-3.69, 9.18, 15.7], [-4.92, 7.65, 16.93], [-4.92, 10.71, 16.93], [-3.69, 6.12, 18.16], [-1.23, 9.18, 18.16], [-2.46, 7.65, 19.39], [-7.37, 4.59, 19.39], [-1.23, 6.12, 20.62], [-3.69, 9.18, 20.62], [-4.92, 7.65, 21.85], [-4.92, 10.71, 21.85], [-3.71, 6.11, 23.09], [-1.24, 9.17, 23.07], [-2.46, 7.64, 24.3], [-2.47, 10.69, 24.3], [-1.27, 6.04, 25.53], [-3.79, 9.15, 25.45], [-4.97, 7.64, 26.74], [-5.07, 10.6, 26.67], [-1.56, 9.26, 27.7], [-6.53, 5.68, 6.96], [-0.2, 1.29, 7.03], [0.18, 4.38, 7.04], [-8.7, 6.05, 8.4], [-6.08, 9.07, 8.29], [-7.42, 7.63, 9.57], [2.51, 4.54, 9.59], [-6.13, 6.11, 10.77], [1.25, 3.05, 10.81], [0.0, 1.53, 12.02], [0.0, 4.59, 12.02], [-8.6, 6.12, 13.25], [-6.15, 9.18, 13.25], [-7.37, 7.65, 14.48], [2.46, 4.59, 14.48], [-6.15, 6.12, 15.7], [1.23, 3.06, 15.7], [0.0, 1.53, 16.93], [0.0, 4.59, 16.93], [-8.6, 6.12, 18.16], [-6.15, 9.18, 18.16], [-7.37, 7.65, 19.39], [2.46, 4.59, 19.39], [-6.15, 6.12, 20.62], [1.23, 3.06, 20.62], [0.0, 1.53, 21.85], [0.0, 4.59, 21.85], [-8.59, 6.12, 23.08], [-6.14, 9.19, 23.08], [-7.33, 7.63, 24.29], [2.44, 4.61, 24.31], [-6.08, 6.09, 25.51], [1.22, 3.01, 25.53], [0.33, 1.35, 26.8], [-0.3, 4.35, 26.69], [-6.46, 9.14, 27.62], [3.3, 5.68, 6.96], [-0.2, 7.41, 7.03], [-4.73, 4.38, 7.04], [1.14, 6.05, 8.4], [-1.17, 2.95, 8.29], [2.42, 7.63, 9.57], [-2.41, 4.54, 9.59], [3.71, 6.11, 10.77], [-3.67, 3.05, 10.81], [0.0, 7.65, 12.02], [-4.92, 4.59, 12.02], [1.23, 6.12, 13.25], [-1.23, 3.06, 13.25], [-2.46, 1.53, 14.48], [-2.46, 4.59, 14.48], [3.69, 6.12, 15.7], [-3.69, 3.06, 15.7], [0.0, 7.65, 16.93], [-4.92, 4.59, 16.93], [1.23, 6.12, 18.16], [-1.23, 3.06, 18.16], [-2.46, 1.53, 19.39], [-2.46, 4.59, 19.39], [3.69, 6.12, 20.62], [-3.69, 3.06, 20.62], [0.0, 7.65, 21.85], [-4.92, 4.59, 21.85], [1.24, 6.12, 23.07], [-1.27, 3.06, 23.06], [2.46, 7.65, 24.3], [-2.53, 4.56, 24.3], [3.79, 6.14, 25.5], [-3.78, 3.02, 25.59], [-0.2, 7.62, 26.85], [-4.95, 4.56, 26.84], [-1.59, 2.5, 27.23], [0.67, 3.78, 46.79], [2.28, 6.94, 46.44], [2.49, 4.89, 46.1], [0.91, 2.16, 45.98], [-7.31, 8.75, 45.49], [-3.85, 3.52, 46.38], [-0.48, 7.32, 45.86], [1.12, 7.97, 45.62], [-0.7, 4.64, 45.16], [-0.44, 2.47, 44.9], [1.17, 5.26, 44.48], [1.52, 8.11, 43.88], [-1.46, 4.21, 43.16], [-1.3, 1.98, 43.08], [1.83, 5.22, 42.87], [3.44, 5.93, 42.87], [2.03, 3.57, 42.49], [0.58, 1.27, 42.16], [-2.68, 4.94, 42.13], [0.37, 8.3, 41.95], [0.71, 6.04, 41.82], [-2.42, 2.5, 41.36], [-2.04, 5.11, 40.49], [-0.25, 7.69, 40.04], [0.08, 5.43, 39.9], [-1.73, 2.58, 39.74], [-0.1, 3.25, 39.68], [3.36, 7.04, 39.31], [1.92, 4.71, 38.96], [3.55, 5.37, 38.89], [1.74, 2.52, 38.73], [-2.84, 3.33, 38.6], [-1.05, 5.91, 38.14], [4.24, 5.46, 37.28], [1.11, 1.92, 36.82], [-3.47, 2.72, 36.68], [-0.37, 5.99, 36.53], [1.26, 6.66, 36.46], [-0.19, 4.33, 36.09], [-1.63, 2.0, 35.74], [0.0, 2.66, 35.67], [3.11, 5.93, 35.52], [-1.48, 6.74, 35.38], [-9.52, 6.26, 34.92], [0.69, 2.74, 34.06], [2.39, 5.27, 33.61], [-2.15, 6.18, 33.43], [-3.94, 3.3, 33.32], [-2.33, 4.0, 33.24], [1.32, 7.78, 32.84], [-0.31, 5.42, 32.6], [1.3, 6.09, 32.51], [-0.52, 3.21, 32.39], [-0.42, 0.98, 32.33], [1.56, 3.23, 31.65], [1.87, 5.99, 30.85], [-1.06, 2.79, 30.42], [3.88, 6.62, 30.33], [2.34, 3.51, 30.13], [-0.78, 7.38, 30.32], [-2.09, 5.29, 29.2], [-3.75, 2.9, 29.66], [-2.17, 3.54, 29.27], [0.89, 6.77, 29.09], [1.85, 4.23, 28.65], [2.86, 6.94, 28.46], [-4.25, 6.84, 46.79], [-2.64, 10.0, 46.44], [-2.42, 7.95, 46.1], [-4.0, 5.22, 45.98], [-2.39, 5.69, 45.49], [-8.76, 6.58, 46.38], [-5.4, 10.38, 45.86], [-3.8, 11.03, 45.62], [-5.61, 7.7, 45.16], [-5.35, 5.53, 44.9], [-3.75, 8.33, 44.48], [-3.39, 11.17, 43.88], [-6.38, 7.28, 43.16], [-6.22, 5.04, 43.08], [-3.09, 8.29, 42.87], [-1.48, 8.99, 42.87], [-2.89, 6.63, 42.49], [-4.33, 4.33, 42.16], [-7.59, 8.0, 42.13], [-4.54, 11.36, 41.95], [-4.21, 9.1, 41.82], [-7.33, 5.56, 41.36], [-6.96, 8.17, 40.49], [-5.17, 10.75, 40.04], [-4.84, 8.49, 39.9], [-6.65, 5.64, 39.74], [-5.02, 6.31, 39.68], [-1.56, 10.1, 39.31], [-2.99, 7.77, 38.96], [-1.36, 8.43, 38.89], [-3.18, 5.59, 38.73], [-7.76, 6.39, 38.6], [-5.97, 8.97, 38.14], [-0.68, 8.52, 37.28], [-3.8, 4.98, 36.82], [-8.39, 5.78, 36.68], [-5.29, 9.05, 36.53], [-3.65, 9.72, 36.46], [-5.11, 7.39, 36.09], [-6.54, 5.06, 35.74], [-4.91, 5.72, 35.67], [-1.81, 8.99, 35.52], [-6.39, 9.8, 35.38], [-4.6, 3.2, 34.92], [-4.23, 5.8, 34.06], [-2.47, 8.37, 33.6], [-7.04, 9.17, 33.45], [-8.97, 6.33, 33.26], [-7.32, 6.94, 33.09], [-4.02, 10.72, 33.1], [-5.19, 8.36, 32.59], [-3.62, 9.16, 32.53], [-5.39, 6.25, 32.32], [-5.12, 4.03, 32.26], [-3.26, 6.53, 31.52], [-2.88, 9.38, 30.95], [-5.97, 5.67, 30.36], [-0.76, 9.57, 30.32], [-2.43, 6.83, 29.99], [-5.91, 10.27, 30.56], [-7.24, 7.92, 29.24], [-8.95, 5.88, 30.14], [-7.39, 6.17, 29.46], [-4.28, 9.79, 29.34], [-3.04, 8.0, 28.77], [-7.57, 4.76, 28.35]], "largest_force_eV_per_A": 0.066}, "notes_on_the_results": {"warnings": ["PtS's bare levels, and so the dipole, are those of its partly filled plane, and may be far from a real surface's. So may the line-up, where the crystals hardly bond.", "The crystals have begun to react or mix, and the values include that. These atoms have lost at least half of their shortest bonds to their own crystal, and are bonded to the other: 1 O of In₂Ge₂O₇ (from In to Pt).", "Alone, the slab of PtS has rearranged, moving an atom of Pt by 1.2 Å. Its bare levels are that slab's, and the work is measured against it."]}, "run_times": ["structure search with the learned potential PET-MAD and D3 (240 atoms): 795 s on 16 vCPUs (AMD EPYC).", "r²SCAN+rVV10 potentials and edges of a bulk crystal in our DFT code, 2 runs (4 to 11 atoms): 6 to 8 s each on 16 vCPUs (AMD EPYC, Intel Xeon).", "HSE06 band edges of a bulk crystal in our DFT code, 2 runs (4 to 11 atoms): 8 to 14 s each on 16 vCPUs (Intel Xeon).", "r²SCAN+rVV10 relaxation of a slab in our DFT code, 3 runs (108 to 240 atoms): 82 to 741 s each on 16 vCPUs (AMD EPYC).", "r²SCAN+rVV10 single point of a slab in our DFT code, 3 runs (108 to 240 atoms): 62 to 446 s each on 16 vCPUs (AMD EPYC)."]}